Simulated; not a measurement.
{"property": "wetting of a surface by a metal: the energies of its first pseudomorphic layers", "metal": "Ru", "substrate": "Cu(100)", "series": ["Whole layers on Cu(100), by the metal", "Whole layers of Ru, by the substrate"], "slab": "The slab was cut from the bulk crystal, and its lowest 2 atoms are held. Its cell has 9 atoms.", "method": "Plane-wave PAW DFT, with a dipole correction, a 19×19 k-mesh and 0.15 eV of Gaussian smearing, from which the energies are extrapolated to none. r²SCAN+rVV10 (cutoff 450 eV) chose the structures. PBEsol (420 eV), rev-vdW-DF2 (420 eV) and RPBE (420 eV) relaxed those again wherever they give a value, with no wider search. Each of these has its own lattice constant. In the DFT code each final energy had a search for lower electronic states with collinear spins, which doesn't try every magnetic order. There is no spin–orbit, zero-point or thermal term, and no vibrations were calculated. The free atom is in each method's lowest state, which needn't be the real atom's.", "search": "Each layer has one atom in the face's smallest cell. It was relaxed from each deep hollow of the best stack so far. Each method then relaxed the best again from a shifted start with no symmetry, while the other places may be saddles. The buried layer began as the first, with its atom and the substrate's top one swapped. The face's smallest cell allows nothing with a longer period, such as a slightly denser or looser layer, a dislocation, a ripple, or an alloy or antiferromagnetic order within a layer, any of which could lie lower. The clean face is unreconstructed too, which favours wetting where the real one reconstructs.", "definitions": "A layer's energy is the best stack's with it less the best without it, for each atom, over the unstrained bulk metal. If the first is negative, a whole layer is lower than large islands on this bare surface, so the metal wets it in equilibrium. If it's positive, this pseudomorphic layer alone doesn't wet.", "known_errors": "This method missed our own mark against measurements. In r²SCAN+rVV10 the first layer's sign gave the observed growth in 29 of 35 pairs, and wrongly said 'wets' in 1 and 'does not wet' in 5, while guessing that metals alone are wetted gets 29. Most of the latter misses are cobalt's. Real growth needn't be in equilibrium, and no nitride or carbide was among those pairs. On twelve of their own faces, metals' layers, which should be zero, were within 0.04 eV of it (about 1% of their cohesive energies). The smallest cell can hold a layer that isn't stable. Growing a stack layer by layer can miss a lower one. ", "layers'_energies_over_the_bulk_metal_eV": {"layer 1": {"r²SCAN+rVV10": 0.99, "PBEsol": 1.02, "rev-vdW-DF2": 1.03, "RPBE": 1.01}, "layer 2": {"r²SCAN+rVV10": 0.48, "PBEsol": 0.42, "rev-vdW-DF2": 0.36, "RPBE": 0.24}, "layer 3": {"r²SCAN+rVV10": 0.34, "PBEsol": 0.32, "rev-vdW-DF2": 0.29, "RPBE": 0.26}}, "agreement_on_the_sign": {"layer 1": "all 4 methods agree", "layer 2": "all 4 methods agree", "layer 3": "all 4 methods agree"}, "first_layer's_change_of_the_surface_energy_J_per_m2": {"r²SCAN+rVV10": 2.51, "PBEsol": 2.57, "rev-vdW-DF2": 2.54, "RPBE": 2.4}, "first_layer's_binding_against_free_atoms_eV": {"r²SCAN+rVV10": 5.68, "PBEsol": 6.75, "rev-vdW-DF2": 6.13, "RPBE": 4.96}, "first_layer_buried_under_the_substrate's_top_layer_over_lying_on_it_eV": {"r²SCAN+rVV10": -0.2, "PBEsol": -0.24, "rev-vdW-DF2": -0.26, "RPBE": -0.28}, "free_atom's_unpaired_electrons": {"r²SCAN+rVV10": 4.0, "PBEsol": 4.0, "rev-vdW-DF2": 4.0, "RPBE": 4.0}, "bulk_metal_cohesive_energy_eV": {"r²SCAN+rVV10": 6.67, "PBEsol": 7.77, "rev-vdW-DF2": 7.16, "RPBE": 5.98}, "in_r²SCAN+rVV10": {"surface_cell_ang": [[2.518, 0.0], [0.0, 2.518]], "bulk_metal": "hcp, with a = 2.697 Å and c = 4.253 Å", "principal_strains_of_the_layers_percent": {"against fcc (100) at the same volume per atom": [-5.5, -5.5]}, "clean_slab": {"work_function_eV": 4.64}, "with 1 layer": {"neighbours_beneath_from_the_first_layer_up": ["4 Cu at 2.64 Å, and straight above Cu at a depth of 3.75 Å"], "bader_charges_from_the_first_layer_up_e": [-0.07], "Hirshfeld_moments_from_the_first_layer_up_muB": [0.0], "top_layer's_d_band_centre_within_-10_to_8_eV_of_the_Fermi_level_eV": -1.62, "work_function_eV": 5.4, "atoms_ang": ["Cu 0.000 0.000 2.000", "Cu 1.259 1.259 3.780", "Cu 0.000 0.000 5.570", "Cu 1.259 1.259 7.357", "Cu 0.000 0.000 9.142", "Cu 1.259 1.259 10.927", "Cu 0.000 0.000 12.709", "Cu 1.259 1.259 14.488", "Cu 0.000 0.000 16.289", "Ru 1.259 1.259 18.242"]}, "with 2 layers": {"neighbours_beneath_from_the_first_layer_up": ["4 Cu at 2.65 Å, and straight above Cu at a depth of 3.75 Å", "4 Ru at 2.59 Å, and straight above Cu at a depth of 3.85 Å"], "bader_charges_from_the_first_layer_up_e": [0.02, -0.04], "Hirshfeld_moments_from_the_first_layer_up_muB": [0.33, 0.13], "top_layer's_d_band_centre_within_-10_to_8_eV_of_the_Fermi_level_eV": -1.72, "work_function_eV": 5.01, "atoms_ang": ["Cu 0.000 0.000 2.000", "Cu 1.259 1.259 3.780", "Cu 0.000 0.000 5.568", "Cu 1.259 1.259 7.354", "Cu 0.000 0.000 9.137", "Cu 1.259 1.259 10.920", "Cu 0.000 0.000 12.700", "Cu 1.259 1.259 14.478", "Cu 0.000 0.000 16.262", "Ru 1.259 1.259 18.230", "Ru 2.518 2.518 20.114"]}, "with 3 layers": {"neighbours_beneath_from_the_first_layer_up": ["4 Cu at 2.65 Å, and straight above Cu at a depth of 3.74 Å", "4 Ru at 2.64 Å, and straight above Cu at a depth of 3.91 Å", "4 Ru at 2.66 Å, and straight above Ru at a depth of 3.92 Å"], "bader_charges_from_the_first_layer_up_e": [-0.03, 0.07, -0.06], "Hirshfeld_moments_from_the_first_layer_up_muB": [0.0, 0.0, 0.0], "top_layer's_d_band_centre_within_-10_to_8_eV_of_the_Fermi_level_eV": -1.65, "work_function_eV": 5.11, "atoms_ang": ["Cu 0.000 0.000 2.000", "Cu 1.259 1.259 3.780", "Cu 0.000 0.000 5.567", "Cu 1.259 1.259 7.352", "Cu 0.000 0.000 9.134", "Cu 1.259 1.259 10.917", "Cu 0.000 0.000 12.696", "Cu 1.259 1.259 14.472", "Cu 0.000 0.000 16.252", "Ru 1.259 1.259 18.217", "Ru 2.518 2.518 20.163", "Ru 3.777 3.777 22.141"]}, "with the buried layer": {"top_atoms_ang": ["Cu 0.000 0.000 12.695", "Cu 1.259 1.259 14.488", "Ru 0.000 0.000 16.456", "Cu 1.259 1.259 18.364"]}}, "run_times": ["r²SCAN+rVV10 relaxation of a bulk metal in the DFT code, 2 runs (1 to 2 atoms): 8 to 12 s each on 8 vCPUs (AMD EPYC).", "r²SCAN+rVV10 relaxation of a clean slab (9 atoms): 85 s on 16 vCPUs (AMD EPYC).", "r²SCAN+rVV10 relaxation of whole layers, with the search for lower states, in the DFT code, 4 runs (10 to 12 atoms): 174 to 259 s each on 8 vCPUs (AMD EPYC).", "r²SCAN+rVV10 relaxation of whole layers from a shifted start, with no symmetry, in the DFT code, 8 runs (10 to 12 atoms): 67 to 236 s each on 8 vCPUs (AMD EPYC, Intel Xeon).", "PBEsol relaxation of a bulk metal in the DFT code, 2 runs (1 to 2 atoms): 7 to 8 s each on 8 vCPUs (AMD EPYC).", "PBEsol relaxation of a clean slab (9 atoms): 9 s on 16 vCPUs (AMD EPYC).", "PBEsol relaxation of whole layers, with the search for lower states, in the DFT code, 4 runs (10 to 12 atoms): 48 to 68 s each on 8 vCPUs (AMD EPYC).", "PBEsol relaxation of whole layers from a shifted start, with no symmetry, in the DFT code, 4 runs (10 to 12 atoms): 34 to 72 s each on 8 vCPUs (AMD EPYC).", "rev-vdW-DF2 relaxation of a bulk metal in the DFT code, 2 runs (1 to 2 atoms): 8 to 9 s each on 8 vCPUs (AMD EPYC).", "rev-vdW-DF2 relaxation of a clean slab (9 atoms): 8 s on 16 vCPUs (AMD EPYC).", "rev-vdW-DF2 relaxation of whole layers, with the search for lower states, in the DFT code, 4 runs (10 to 12 atoms): 64 to 86 s each on 8 vCPUs (AMD EPYC).", "rev-vdW-DF2 relaxation of whole layers from a shifted start, with no symmetry, in the DFT code, 4 runs (10 to 12 atoms): 35 to 53 s each on 8 vCPUs (AMD EPYC).", "RPBE relaxation of a bulk metal in the DFT code, 2 runs (1 to 2 atoms): 6 to 8 s each on 8 vCPUs (AMD EPYC).", "RPBE relaxation of a clean slab (9 atoms): 9 s on 16 vCPUs (AMD EPYC).", "RPBE relaxation of whole layers, with the search for lower states, in the DFT code, 4 runs (10 to 12 atoms): 64 to 88 s each on 8 vCPUs (AMD EPYC).", "RPBE relaxation of whole layers from a shifted start, with no symmetry, in the DFT code, 4 runs (10 to 12 atoms): 38 to 103 s each on 8 vCPUs (AMD EPYC).", "r²SCAN+rVV10 single point of a clean slab, with the search for lower states, in the DFT code (9 atoms): 59 s on 16 vCPUs (AMD EPYC).", "r²SCAN+rVV10 states of a free atom in the DFT code (1 atoms): 40 s on 8 vCPUs (AMD EPYC).", "PBEsol single point of a clean slab, with the search for lower states, in the DFT code (9 atoms): 33 s on 16 vCPUs (AMD EPYC).", "PBEsol states of a free atom in the DFT code (1 atoms): 14 s on 8 vCPUs (AMD EPYC).", "rev-vdW-DF2 single point of a clean slab, with the search for lower states, in the DFT code (9 atoms): 34 s on 16 vCPUs (AMD EPYC).", "rev-vdW-DF2 states of a free atom in the DFT code (1 atoms): 24 s on 8 vCPUs (AMD EPYC).", "RPBE single point of a clean slab, with the search for lower states, in the DFT code (9 atoms): 40 s on 16 vCPUs (AMD EPYC).", "RPBE states of a free atom in the DFT code (1 atoms): 16 s on 8 vCPUs (AMD EPYC)."]}